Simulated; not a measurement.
{"series": "The size of Au on a site of Ge in crystals with a gap, at the charge 0", "what_changes": "the host", "about": "These values are gathered from the members' own records, and the series may have further members that aren't given here. A pair of members is compared in the methods that have both. The methods disagree on it if two put it in opposite orders, each by more than any stated margin, and it's otherwise too close to tell if one is within that margin. Signs are counted likewise. A percentage is null where the mean size is within the margin. Agreement between methods doesn't show that they're right.", "quantities": [{"quantity": "the relaxation volume, in Å³", "methods_and_checks": ["Plane-wave PAW DFT, from supercells' stresses, with each method on its own lattice. Against measurements, and as a share of their mean size, HSE06 missed the volumes of 12 dopants in Si, Ge, GaAs and diamond by 20% on average, the pressure shifts of 16 levels in Si, Ge, GaAs and InP by 19%, and the traceless dipoles of 6 defects in Si and diamond by 26%, with every clear sign right. Most of those levels' shifts are largely the band's own. No other host was checked, and so no oxide or nitride."], "members": [{"member": "germanium", "note": "This volume may depend on the supercell."}, {"member": "rutile GeO2", "HSE06": 9.8, "DD-r²SCAN": 9.5, "r²SCAN": 10.2}]}]}